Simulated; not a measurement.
{"series": "Paramagnetic pairs with Ga on a site of In in bixbyite In₂O₃, at the charge +1", "what_changes": "its partner (a small v is a vacancy)", "about": "These values are gathered from the members' own records, and the series may have further members that aren't given here. A pair of members is compared in the methods that have both. The methods disagree on it if two put it in opposite orders, each by more than any stated margin, and it's otherwise too close to tell if one is within that margin. Signs are counted likewise. A percentage is null where the mean size is within the margin. Agreement between methods doesn't show that they're right.", "quantities": [{"quantity": "the principal hyperfine coupling of ¹¹⁵In, for the shell and along the axis where it's largest in HSE06, in MHz", "methods_and_checks": ["These are calculated by DFT in VASP, in HSE06, a dielectric-dependent PBE0, r²SCAN and PBEsol, all at HSE06's static structure, with no spin–orbit coupling. Even in the hybrids, a small isotropic part can be off by tens of per cent or more for that reason, as each record's tests on radicals show. Each cell has one k-point. For the same spin density a coupling goes as 1/S. Against measured couplings, HSE06's median error in size was 7% for nuclei other than transition-metal guests' own, which passed our check, and 39% for those, which missed it: d³ and d⁵ ions were too small, and the d⁷ and d⁸ ions of Co, Ni and Cu too large."], "members": [{"member": "Al_In, S = 1/2", "note": "on site 1 of In's 2 kinds (6 O at a mean 2.18 Å in the crystal) and site 2 of In's 2 kinds (6 O at a mean 2.19 Å in the crystal)", "HSE06": -108.0, "DD-PBE0": -107.0, "r²SCAN": -112.0, "PBEsol": -103.0}, {"member": "Ga_In, S = 1/2", "note": "on site 1 of In's 2 kinds (6 O at a mean 2.18 Å in the crystal) and site 2 of In's 2 kinds (6 O at a mean 2.19 Å in the crystal)", "HSE06": -120.0, "DD-PBE0": -119.0, "r²SCAN": -124.0, "PBEsol": -114.0}, {"member": "Mo_In, S = 1", "note": "on site 1 of In's 2 kinds (6 O at a mean 2.18 Å in the crystal) and site 2 of In's 2 kinds (6 O at a mean 2.19 Å in the crystal)", "HSE06": 115.0, "DD-PBE0": 118.0, "r²SCAN": 146.0, "PBEsol": 199.0}, {"member": "O_i, S = 1/2", "note": "on site 2 of In's 2 kinds (6 O at a mean 2.19 Å in the crystal)", "HSE06": -22.2, "DD-PBE0": -21.9, "r²SCAN": -28.7, "PBEsol": -24.9}], "agreement": {"margin": 1.0, "all methods": {"on_each_member's_sign": {"agree": 4, "disagree": 0}, "on_each_pair's_order": {"agree": 6, "disagree": 0}}, "DD-PBE0 against HSE06": {"on_each_member's_sign": {"agree": 4, "disagree": 0}, "on_each_pair's_order": {"agree": 6, "disagree": 0}, "mean_difference": 1.33, "mean_absolute_difference_as_percent_of_the_mean_size": 1.5, "mean_absolute_difference_in_changes_between_members_as_percent_of_their_mean_size": 1.0}, "r²SCAN against HSE06": {"on_each_member's_sign": {"agree": 4, "disagree": 0}, "on_each_pair's_order": {"agree": 6, "disagree": 0}, "mean_difference": 4.12, "mean_absolute_difference_as_percent_of_the_mean_size": 12.5, "mean_absolute_difference_in_changes_between_members_as_percent_of_their_mean_size": 14.2}, "PBEsol against HSE06": {"on_each_member's_sign": {"agree": 4, "disagree": 0}, "on_each_pair's_order": {"agree": 6, "disagree": 0}, "mean_difference": 23.1, "mean_absolute_difference_as_percent_of_the_mean_size": 26.8, "mean_absolute_difference_in_changes_between_members_as_percent_of_their_mean_size": 33.0}}}, {"quantity": "the principal hyperfine coupling of ¹⁷O, for the shell and along the axis where it's largest in HSE06, in MHz", "methods_and_checks": ["These are calculated by DFT in VASP, in HSE06, a dielectric-dependent PBE0, r²SCAN and PBEsol, all at HSE06's static structure, with no spin–orbit coupling. Even in the hybrids, a small isotropic part can be off by tens of per cent or more for that reason, as each record's tests on radicals show. Each cell has one k-point. For the same spin density a coupling goes as 1/S. Against measured couplings, HSE06's median error in size was 7% for nuclei other than transition-metal guests' own, which passed our check, and 39% for those, which missed it: d³ and d⁵ ions were too small, and the d⁷ and d⁸ ions of Co, Ni and Cu too large."], "members": [{"member": "Al_In, S = 1/2", "note": "on site 1 of In's 2 kinds (6 O at a mean 2.18 Å in the crystal) and site 2 of In's 2 kinds (6 O at a mean 2.19 Å in the crystal)", "HSE06": -292.0, "DD-PBE0": -288.0, "r²SCAN": -308.0, "PBEsol": -197.0}, {"member": "Ga_In, S = 1/2", "note": "on site 1 of In's 2 kinds (6 O at a mean 2.18 Å in the crystal) and site 2 of In's 2 kinds (6 O at a mean 2.19 Å in the crystal)", "HSE06": -298.0, "DD-PBE0": -295.0, "r²SCAN": -314.0, "PBEsol": -197.0}, {"member": "Mo_In, S = 1", "note": "on site 1 of In's 2 kinds (6 O at a mean 2.18 Å in the crystal) and site 2 of In's 2 kinds (6 O at a mean 2.19 Å in the crystal)", "HSE06": 6.47, "DD-PBE0": 6.33, "r²SCAN": 3.41, "PBEsol": 2.46}, {"member": "O_i, S = 1/2", "note": "on site 2 of In's 2 kinds (6 O at a mean 2.19 Å in the crystal)", "HSE06": -249.0, "DD-PBE0": -245.0, "r²SCAN": -259.0, "PBEsol": -187.0}], "agreement": {"margin": 1.0, "all methods": {"on_each_member's_sign": {"agree": 4, "disagree": 0}, "on_each_pair's_order": {"agree": 5, "disagree": 0, "too_close_to_tell": 1}}, "DD-PBE0 against HSE06": {"on_each_member's_sign": {"agree": 4, "disagree": 0}, "on_each_pair's_order": {"agree": 6, "disagree": 0}, "mean_difference": 2.71, "mean_absolute_difference_as_percent_of_the_mean_size": 1.3, "mean_absolute_difference_in_changes_between_members_as_percent_of_their_mean_size": 1.4}, "r²SCAN against HSE06": {"on_each_member's_sign": {"agree": 4, "disagree": 0}, "on_each_pair's_order": {"agree": 6, "disagree": 0}, "mean_difference": -11.3, "mean_absolute_difference_as_percent_of_the_mean_size": 5.3, "mean_absolute_difference_in_changes_between_members_as_percent_of_their_mean_size": 4.7}, "PBEsol against HSE06": {"on_each_member's_sign": {"agree": 4, "disagree": 0}, "on_each_pair's_order": {"agree": 5, "disagree": 0, "too_close_to_tell": 1}, "mean_difference": 63.5, "mean_absolute_difference_as_percent_of_the_mean_size": 31.0, "mean_absolute_difference_in_changes_between_members_as_percent_of_their_mean_size": 36.4}}}]}